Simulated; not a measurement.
{"series": "Adsorption of the hydrogen halides on amorphous Si₃N₄ with 4.3 F and 4.3 NH per nm², beyond DFT", "what_changes": "the halogen", "about": "These values are gathered from the members' own records, and the series may have further members that aren't given here. A pair of members is compared in the methods that have both. The methods disagree on it if two put it in opposite orders, each by more than any stated margin, and it's otherwise too close to tell if one is within that margin. Signs are counted likewise. A percentage is null where the mean size is within the margin. Agreement between methods doesn't show that they're right.", "quantities": [{"quantity": "adsorption energy, in eV", "methods_and_checks": ["Plane-wave PAW DFT, with one adsorbate in a periodic slab's cell. A learned potential proposed the poses, r²SCAN+rVV10 relaxed the best, and the other functionals took its lowest structure, which they relaxed again on metals and left as it was elsewhere, so another form may be lower in them. Each value is for the lowest structure found in which the adsorbate stays whole, counted from the clean slab and the free adsorbate, and is negative for binding. A member that reacted in every start, or in effect in its lowest structure, is missing. Reactions weren't searched for and no barrier was calculated, so a member with no remark on a lower product may be only metastable too. Members can also differ in their cell, as each one's coverage shows, and unlike surfaces in their slab's thickness and in how fully they're ended. The methods beyond DFT are single points on r²SCAN+rVV10's structures. The RPA takes the whole slab and PBEsol's orbitals, and rSE adds renormalised single excitations. A CCSD(T)-corrected value is RPA+rSE's on the slab, or failing that r²SCAN+rVV10's, plus CCSD(T)'s difference from it on a capped cluster."], "members": [{"member": "HF", "note": "0.9 per nm²; hydrogen-bonded; counted from a metastable form of the clean slab; in r²SCAN+rVV10 its class is unchecked against measurements; in CCSD(T) its class is unchecked against measurements", "CCSD(T)-corrected": -0.5, "RPA+rSE": -0.56, "RPA": -0.44, "r²SCAN+rVV10": -0.62, "rev-vdW-DF2": -0.56, "RPBE-D3": -0.52, "HSE06-D3": -0.57, "ωB97M-V": -0.54}, {"member": "HCl", "note": "0.9 per nm²; hydrogen-bonded; counted from a metastable form of the clean slab; in r²SCAN+rVV10 its class is unchecked against measurements; in CCSD(T) its class is unchecked against measurements", "CCSD(T)-corrected": -0.35, "RPA+rSE": -0.36, "RPA": -0.27, "r²SCAN+rVV10": -0.48, "rev-vdW-DF2": -0.45, "RPBE-D3": -0.45, "HSE06-D3": -0.5, "ωB97M-V": -0.37}], "agreement": {"margin": 0.05, "all methods": {"on_each_member's_sign": {"agree": 2, "disagree": 0}, "on_each_pair's_order": {"agree": 1, "disagree": 0}}, "RPA+rSE against CCSD(T)-corrected": {"on_each_member's_sign": {"agree": 2, "disagree": 0}, "on_each_pair's_order": {"agree": 1, "disagree": 0}, "mean_difference": -0.035, "mean_absolute_difference_as_percent_of_the_mean_size": 8.2, "mean_absolute_difference_in_changes_between_members_as_percent_of_their_mean_size": 33.3}, "RPA against CCSD(T)-corrected": {"on_each_member's_sign": {"agree": 2, "disagree": 0}, "on_each_pair's_order": {"agree": 1, "disagree": 0}, "mean_difference": 0.07, "mean_absolute_difference_as_percent_of_the_mean_size": 16.5, "mean_absolute_difference_in_changes_between_members_as_percent_of_their_mean_size": 13.3}, "r²SCAN+rVV10 against CCSD(T)-corrected": {"on_each_member's_sign": {"agree": 2, "disagree": 0}, "on_each_pair's_order": {"agree": 1, "disagree": 0}, "mean_difference": -0.125, "mean_absolute_difference_as_percent_of_the_mean_size": 29.4, "mean_absolute_difference_in_changes_between_members_as_percent_of_their_mean_size": 6.7}, "rev-vdW-DF2 against CCSD(T)-corrected": {"on_each_member's_sign": {"agree": 2, "disagree": 0}, "on_each_pair's_order": {"agree": 1, "disagree": 0}, "mean_difference": -0.08, "mean_absolute_difference_as_percent_of_the_mean_size": 18.8, "mean_absolute_difference_in_changes_between_members_as_percent_of_their_mean_size": 26.7}, "RPBE-D3 against CCSD(T)-corrected": {"on_each_member's_sign": {"agree": 2, "disagree": 0}, "on_each_pair's_order": {"agree": 1, "disagree": 0}, "mean_difference": -0.06, "mean_absolute_difference_as_percent_of_the_mean_size": 14.1, "mean_absolute_difference_in_changes_between_members_as_percent_of_their_mean_size": 53.3}, "HSE06-D3 against CCSD(T)-corrected": {"on_each_member's_sign": {"agree": 2, "disagree": 0}, "on_each_pair's_order": {"agree": 1, "disagree": 0}, "mean_difference": -0.11, "mean_absolute_difference_as_percent_of_the_mean_size": 25.9, "mean_absolute_difference_in_changes_between_members_as_percent_of_their_mean_size": 53.3}, "ωB97M-V against CCSD(T)-corrected": {"on_each_member's_sign": {"agree": 2, "disagree": 0}, "on_each_pair's_order": {"agree": 1, "disagree": 0}, "mean_difference": -0.03, "mean_absolute_difference_as_percent_of_the_mean_size": 7.1, "mean_absolute_difference_in_changes_between_members_as_percent_of_their_mean_size": 13.3}}}]}